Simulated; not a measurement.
{"formula": "K2Ag2SiS4", "space_group": "Fddd", "property": "band gap", "method": {"name": "HSE06, without phonons or spin–orbit coupling, but for the values that name the coupling", "program": "dft", "known_error": "In our tests on 80 compounds of Cu or Ag, HSE06 missed the measured gap by 0.35 eV on average, and was usually too narrow."}, "structure": {"origin_choice": 2, "cell": {"a": 6.337, "b": 13.265, "c": 21.001}, "sites": [["K", "16g", 0.125, 0.125, 0.3116], ["Ag", "16g", 0.125, 0.125, 0.5528], ["Si", "8a", 0.125, 0.125, 0.125], ["S", "32h", 0.0604, 0.276, 0.4333]], "relaxed_in": "r²SCAN", "starting_structure": "a guess, made by putting other elements into another crystal's structure, and relaxing or resizing it with learned potentials"}, "values": {"band_gap_eV": 3.32, "gap_type": "direct", "valence_top_at": "Γ", "conduction_bottom_at": "Γ", "least_direct_gap_eV": 3.32, "band_gap_with_spin_orbit_eV": 3.31}, "ground_state": {"method": "r²SCAN", "program": "dft", "energy_above_hull_meV_per_atom": 0, "band_gap_eV": 2.71, "magnetic_order": "none"}, "notes_on_the_results": {"notes": ["The gap with spin–orbit coupling is HSE06's, less the 0.01 eV that the coupling takes from the gap in r²SCAN on this structure."]}, "run_times": {"this_property": ["HSE06 single point with band energies (18 atoms, 24 k-points, bands at 2 k-points): 24 s on 16 vCPUs (AMD EPYC).", "r²SCAN+SOC single point with band energies (18 atoms, 24 k-points, with a search for the band edges over many further k-points): 34 s on 16 vCPUs (Intel Xeon).", "Together these used 15 vCPU-minutes.", "Of these, the runs added for a study of the band edges with spin–orbit coupling (methods run: r²SCAN+SOC) used 9.1 vCPU-minutes.", "A calculation may also rest on runs that weren't added for it."]}}